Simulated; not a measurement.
{"subject": "Diffusion of C along the coincidence interface of Rh(111) with Ti-terminated TiN(111)", "series": ["Solutes and the host's own atoms diffusing along the coincidence interface of Rh(111) with Ti-terminated TiN(111), in which the moving element changes", "Diffusion of C along interfaces of Rh (fcc), in which the liner or cap changes"], "method": "Plane-wave PAW r²SCAN, at a cutoff of 510 eV, with no spin–orbit coupling, zero-point energy, tunnelling or entropy. The periodic cell has 187 sites and one defect, 10.7 Å from its images. Its size is fixed, as are the atoms at its second interface, 13.2 Å away through the Rh and 9.4 Å on the other side. The perfect crystal's cell has 108 sites, and meshes that are about as dense. A learned potential proposed the defect's forms and the hops between them, some of several atoms at once, from 4.5 Å into the Rh, where heights are negative, to 1.0 Å beyond the interface. The guest wasn't tried on the sites of the TiN or inside that, where it may lie lower. An optimiser of ours then relaxed on r²SCAN's forces the forms that might be lowest, and the forms and saddles of the lowest routes, aiming at 0.03 eV/Å, on 4 k-points and with a Gaussian smearing of 0.25 eV. Those runs had no spin. Hops in which atoms pass from site to site in a ring round the cell were left out. Each relaxed hop was traced from end to end, in steps that move no atom by more than about 1 Å, so a short one may have no points but its ends and its top. No frequencies were calculated. Each energy is a single point on 25 k-points, with a search for lower electronic states, extrapolated from a smearing of 0.15 eV. There the program solves a few k-points and interpolates to the rest, and the search's trials take a coarser mesh. The other methods are such single points on r²SCAN's deciding structures, on 25 k-points, scaled to their own volume of Rh: PBEsol (480 eV, lengths × 0.9943) and RPBE (480 eV, lengths × 1.0142). Lengths, charges and moments are r²SCAN's. A route is a chain of hops that carries C on without end, at least partly along the named direction, and its migration barrier is its highest point over that defect's lowest form. Each activation energy counts from the lowest state in its own cell, so where the interface binds the mover it can have a higher one than the crystal and still carry more. An activation energy adds the cost of forming that defect from the lowest state of C in the same cell, with the host's atoms taken from or given to the perfect crystal. C was made to travel only as an interstitial.", "known_errors": "In random cases without a gap, a second search, twice as hard and on another potential, changed the easiest direction's value by 0.03 eV on average (2% of the mean value), and by over 0.1 eV in 4 of 32, and the other direction's by 0.02 eV on average (1% of the mean value), and by over 0.1 eV in 3 of 32. In tests, mostly of metals' grain boundaries, a new search in a cell of about twice the area changed the easiest direction's value by 0.15 eV on average (8% of the mean value), and by over 0.1 eV in 7 of 12, and the other direction's by 0.13 eV on average (6% of the mean value), and by over 0.1 eV in 3 of 11. One ordered boundary or interface at 0 K isn't a real one, which is more disordered and has many routes.", "lab_check": "This sort missed its lab check, of activation energies along wires' interfaces. Differences between liners or caps were off by 0.39 eV, or 128% of their measured size. Real liners and caps are often amorphous, and ours are crystals.", "clean_interface": {"method": "r²SCAN", "surface_cells_of_wire_and_partner": [16, 13], "angle_between_their_shortest_lattice_vectors_deg": 13.9, "wire_strain_percent": 0, "partner_principal_strains_percent": [-0.4, -0.4], "wire_thickness_A": 13.2, "partner_thickness_A": 9.4, "wire_atoms_in_a_full_layer": 16, "wire_atoms_added_at_the_interface": 0, "wires_outer_layers": [{"atoms": 16, "spacing_from_the_partners_first_layer_A": 2.15}], "pairs_across_the_interface": {"Rh-N": {"shortest_A": 3.32}, "Rh-Ti": {"shortest_A": 2.34, "within_3.62_A": {"pairs_per_nm2": 54.0, "mean_A": 2.91}}}, "work_of_separation_J_m2": 5.56, "work_of_parting_one_layer_within_the_wire_J_m2": 3.4, "found_by": "learned potentials' searches over translations and the number of the wire's atoms, with the lowest forms relaxed in r²SCAN. The orientation and termination were chosen, and the interface was kept sharp."}, "doubts": ["Some of these results are doubtful; see the notes after them."], "in_the_perfect_crystal": [{"defect": "C on a site", "searched": {"PET-MAD": {"starts": 5, "forms": 1}, "r²SCAN": {"forms": 1}}, "forms": [{"form": "A", "C": {"neighbours_A": {"Rh": [1.96, 1.96, 1.96, 1.96, 2.0]}, "next_atom_beyond_those_A": 3.29, "Voronoi_volume_A3": 10.8, "from_the_nearest_Rh_site_A": 1.86, "Bader_charge_e": -0.52}, "over_the_lowest_form_eV": {"r²SCAN": 0.0}}], "lowest_form_over_the_lowest_state_of_C_here_eV": {"r²SCAN": 1.31, "PBEsol": 1.56, "RPBE": 1.27}}, {"defect": "C as an interstitial", "searched": {"PET-MAD": {"starts": 23, "forms": 2, "paths": 8}, "r²SCAN": {"forms": 2, "paths": 1}}, "forms": [{"form": "A", "C": {"neighbours_A": {"Rh": [2.0, 2.0, 2.0, 2.0, 2.0, 2.0]}, "next_atom_beyond_those_A": 3.34, "Voronoi_volume_A3": 8.0, "Bader_charge_e": -0.59}, "over_the_lowest_form_eV": {"r²SCAN": 0.0}}, {"form": "B", "C": {"neighbours_A": {"Rh": [1.86, 1.86, 1.86, 1.86]}, "next_atom_beyond_those_A": 3.18, "Voronoi_volume_A3": 9.7, "Bader_charge_e": -0.39}, "over_the_lowest_form_eV": {"r²SCAN": 1.24}}], "lowest_form_over_the_lowest_state_of_C_here_eV": {"r²SCAN": 0.0, "PBEsol": 0.0, "RPBE": 0.0}, "main_hops": [{"hop": 1, "between_forms": ["A", "B"], "atoms_that_move_A": [["C", 1.64]], "C_at_the_top": {"neighbours_A": {"Rh": [1.82, 1.82, 1.82]}, "next_atom_beyond_those_A": 2.25, "Voronoi_volume_A3": 9.2, "Bader_charge_e": -0.42}, "top_over_its_two_ends_eV": {"r²SCAN": [1.61, 0.37]}, "top_over_the_lowest_form_eV": {"r²SCAN": 1.61}}], "lowest_route_in_any_direction": {"hops_in_a_repeat": 2, "repeat_A": 2.69, "highest_hop": 1, "migration_barrier_eV": {"r²SCAN": 1.61, "PBEsol": 1.82, "RPBE": 1.54}}}], "at_the_interface": [{"defect": "C on a site", "searched": {"PET-MAD": {"starts": 28, "forms": 13}, "r²SCAN": {"forms": 4}}, "forms": [{"form": "A", "C": {"height_A": -2.23, "neighbours_A": {"Rh": [1.94, 1.96, 1.98, 1.99, 2.01]}, "next_atom_beyond_those_A": 3.29, "Voronoi_volume_A3": 10.6, "from_the_nearest_Rh_site_A": 1.87, "Bader_charge_e": -0.55}, "over_the_lowest_form_eV": {"r²SCAN": 0.0}}, {"form": "B", "C": {"height_A": -4.39, "neighbours_A": {"Rh": [1.96, 1.96, 1.97, 1.98, 1.99]}, "next_atom_beyond_those_A": 3.23, "Voronoi_volume_A3": 10.8, "from_the_nearest_Rh_site_A": 1.86, "Bader_charge_e": -0.52}, "over_the_lowest_form_eV": {"r²SCAN": 0.13}}, {"form": "C", "C": {"height_A": -4.37, "neighbours_A": {"Rh": [1.96, 1.97, 1.98, 1.98, 1.99]}, "next_atom_beyond_those_A": 3.3, "Voronoi_volume_A3": 10.9, "from_the_nearest_Rh_site_A": 1.82, "Bader_charge_e": -0.53}, "over_the_lowest_form_eV": {"r²SCAN": 0.14}}], "lowest_form_over_the_lowest_state_of_C_here_eV": {"r²SCAN": 1.62, "PBEsol": 1.69, "RPBE": 1.5}}, {"defect": "C as an interstitial", "searched": {"PET-MAD": {"starts": 166, "forms": 46, "paths": 647}, "r²SCAN": {"forms": 9, "paths": 6, "further_tops_looked_at": 10}}, "forms": [{"form": "A", "C": {"height_A": -0.18, "neighbours_A": {"Rh": [1.95, 1.95, 1.95], "Ti": [2.18, 2.18, 2.18]}, "next_atom_beyond_those_A": 2.98, "Voronoi_volume_A3": 9.3, "Bader_charge_e": -1.04}, "over_the_lowest_form_eV": {"r²SCAN": 0.0}}, {"form": "B", "C": {"height_A": -4.36, "neighbours_A": {"Rh": [1.98, 1.99, 1.99, 2.01, 2.02, 2.02]}, "next_atom_beyond_those_A": 3.27, "Voronoi_volume_A3": 8.0, "Bader_charge_e": -0.59}, "over_the_lowest_form_eV": {"r²SCAN": 0.57}}, {"form": "C", "C": {"height_A": -4.39, "neighbours_A": {"Rh": [1.98, 1.98, 1.99, 2.01, 2.01, 2.02]}, "next_atom_beyond_those_A": 3.3, "Voronoi_volume_A3": 8.0, "Bader_charge_e": -0.58}, "over_the_lowest_form_eV": {"r²SCAN": 0.65}}, {"form": "D", "C": {"height_A": -4.39, "neighbours_A": {"Rh": [1.98, 1.98, 1.98, 2.01, 2.01, 2.01]}, "next_atom_beyond_those_A": 3.32, "Voronoi_volume_A3": 8.0, "Bader_charge_e": -0.58}, "over_the_lowest_form_eV": {"r²SCAN": 0.67}}, {"form": "E", "C": {"height_A": -3.91, "neighbours_A": {"Rh": [1.85, 1.86, 1.86, 1.86]}, "next_atom_beyond_those_A": 3.13, "Voronoi_volume_A3": 9.7, "Bader_charge_e": -0.39}, "over_the_lowest_form_eV": {"r²SCAN": 1.7}}, {"form": "F", "C": {"height_A": -3.93, "neighbours_A": {"Rh": [1.85, 1.85, 1.86, 1.89]}, "next_atom_beyond_those_A": 3.01, "Voronoi_volume_A3": 9.6, "Bader_charge_e": -0.39}, "over_the_lowest_form_eV": {"r²SCAN": 1.73}}, {"form": "G", "C": {"height_A": -3.94, "neighbours_A": {"Rh": [1.84, 1.86, 1.86, 1.87]}, "next_atom_beyond_those_A": 3.08, "Voronoi_volume_A3": 9.6, "Bader_charge_e": -0.38}, "over_the_lowest_form_eV": {"r²SCAN": 1.79}}], "lowest_form_over_the_lowest_state_of_C_here_eV": {"r²SCAN": 0.0, "PBEsol": 0.0, "RPBE": 0.0}, "main_hops": [{"hop": 1, "between_forms": ["E", "B"], "atoms_that_move_A": [["C", 1.63]], "C_at_the_top": {"height_A": -4.07, "neighbours_A": {"Rh": [1.83, 1.83, 1.83]}, "next_atom_beyond_those_A": 2.23, "Voronoi_volume_A3": 9.3, "Bader_charge_e": -0.43}, "top_over_its_two_ends_eV": {"r²SCAN": [0.32, 1.44]}, "top_over_the_lowest_form_eV": {"r²SCAN": 2.02}}, {"hop": 2, "between_forms": ["C", "G"], "atoms_that_move_A": [["C", 1.64]], "C_at_the_top": {"height_A": -4.09, "neighbours_A": {"Rh": [1.81, 1.82, 1.83]}, "next_atom_beyond_those_A": 2.23, "Voronoi_volume_A3": 9.2, "Bader_charge_e": -0.41}, "top_over_its_two_ends_eV": {"r²SCAN": [1.47, 0.33]}, "top_over_the_lowest_form_eV": {"r²SCAN": 2.13}}, {"hop": 3, "between_forms": ["C", "F"], "atoms_that_move_A": [["C", 1.67]], "C_at_the_top": {"height_A": -4.07, "neighbours_A": {"Rh": [1.81, 1.83, 1.84]}, "next_atom_beyond_those_A": 2.26, "Voronoi_volume_A3": 9.2, "Bader_charge_e": -0.42}, "top_over_its_two_ends_eV": {"r²SCAN": [1.47, 0.4]}, "top_over_the_lowest_form_eV": {"r²SCAN": 2.13}}, {"hop": 4, "between_forms": ["D", "G"], "atoms_that_move_A": [["C", 1.64]], "C_at_the_top": {"height_A": -4.08, "neighbours_A": {"Rh": [1.82, 1.82, 1.83]}, "next_atom_beyond_those_A": 2.23, "Voronoi_volume_A3": 9.2, "Bader_charge_e": -0.41}, "top_over_its_two_ends_eV": {"r²SCAN": [1.48, 0.35]}, "top_over_the_lowest_form_eV": {"r²SCAN": 2.15}}], "lowest_route_along_[-101]": {"hops_in_a_repeat": 10, "repeat_A": {"[-101]": 5.38, "[1-21]": 9.31}, "highest_hop": 4, "migration_barrier_eV": {"r²SCAN": 2.15, "PBEsol": 2.35, "RPBE": 1.98}}, "lowest_route_along_[1-21]": {"hops_in_a_repeat": 10, "repeat_A": {"[-101]": 5.38, "[1-21]": 9.31}, "highest_hop": 4, "migration_barrier_eV": {"r²SCAN": 2.15, "PBEsol": 2.35, "RPBE": 1.98}}}], "result": {"in the perfect crystal": {"carried_in_r²SCAN_by": "C as an interstitial", "activation_energy_eV": {"r²SCAN": 1.61, "PBEsol": 1.82, "RPBE": 1.54}}, "along [-101]": {"carried_in_r²SCAN_by": "C as an interstitial", "activation_energy_eV": {"r²SCAN": 2.15, "PBEsol": 2.35, "RPBE": 1.98}}, "along [1-21]": {"carried_in_r²SCAN_by": "C as an interstitial", "activation_energy_eV": {"r²SCAN": 2.15, "PBEsol": 2.35, "RPBE": 1.98}}, "segregation_energy_eV_negative_if_bound": {"r²SCAN": -0.79, "PBEsol": -0.78, "RPBE": -0.7}, "easiest_top_over_the_lowest_state_in_the_perfect_crystal_eV": {"r²SCAN": 1.36, "PBEsol": 1.56, "RPBE": 1.28}, "easiest_direction_less_the_perfect_crystal_eV": {"r²SCAN": 0.54, "PBEsol": 0.53, "RPBE": 0.44}, "agreement": "The methods agree on the sign. In r²SCAN, PBEsol and RPBE the activation energy is higher along the interface. They span 0.10 eV, or 19% of the largest.", "with_the_segregation_energy_counted": {"about": "That difference plus the segregation energy is the change in the activation energy of the flux of C, while it's dilute and in equilibrium with the perfect crystal. A strongly bound one soon fills its sites, and then gains less.", "easiest_direction_less_the_perfect_crystal_eV": {"r²SCAN": -0.25, "PBEsol": -0.25, "RPBE": -0.27}, "agreement": "The methods agree on the sign. In r²SCAN, PBEsol and RPBE that flux has a lower activation energy along the interface. They span 0.02 eV, or 7% of the largest."}, "log10_rates": {"about": "The common logarithm of (kT/h) exp(−E/kT), per second, with that activation energy as E. The prefactor is assumed, and entropies and correlation are left out, so it may be off by a few powers of ten.", "at_100_C": {"easiest direction": {"r²SCAN": -16.1, "PBEsol": -18.8, "RPBE": -13.9, "spread": 4.9}, "perfect crystal": {"r²SCAN": -8.9, "PBEsol": -11.7, "RPBE": -7.9, "spread": 3.8}}, "at_400_C": {"easiest direction": {"r²SCAN": -2.9, "PBEsol": -4.4, "RPBE": -1.7, "spread": 2.7}, "perfect crystal": {"r²SCAN": 1.1, "PBEsol": -0.5, "RPBE": 1.6, "spread": 2.1}}}}, "structures": {"of": "C as an interstitial, at the interface, relaxed in r²SCAN", "cell_A": [[10.7495, 0.0, 0.0], [-5.3747, 9.3093, 0.0], [5.3747, -3.1031, 22.6404]], "interface_at_z_A": 11.32, "symbols": "Rh Rh Rh Rh Rh Rh Rh Rh Rh Rh Rh Rh Rh Rh Rh Rh N N N N N N N N N N N N N Ti Ti Ti Ti Ti Ti Ti Ti Ti Ti Ti Ti Ti Rh Rh Rh Rh Rh Rh Rh Rh Rh Rh Rh Rh Rh Rh Rh Rh Rh Rh Rh Rh Rh Rh Rh Rh Rh Rh Rh Rh Rh Rh Rh Rh Rh Rh Rh Rh Rh Rh Rh Rh Rh Rh Rh Rh Rh Rh Rh Rh Rh Rh Rh Rh Rh Rh Rh Rh Rh Rh Rh Rh Rh Rh Rh Rh Rh Rh Rh Rh Rh Rh Rh Rh Rh Rh Rh Rh Rh Rh Rh Rh Ti Ti Ti Ti Ti Ti Ti Ti Ti Ti Ti Ti Ti N N N N N N N N N N N N N Ti Ti Ti Ti Ti Ti Ti Ti Ti Ti Ti Ti Ti N N N N N N N N N N N N N Ti Ti Ti Ti Ti Ti Ti Ti Ti Ti Ti Ti Ti C", "lowest_form_A": [[-0.01, 6.21, 21.76], [3.95, -0.75, 21.79], [2.63, 1.65, 21.8], [1.39, 3.95, 21.79], [2.73, 6.26, 21.79], [6.63, -0.76, 21.79], [5.28, 1.58, 21.92], [4.09, 3.95, 21.92], [5.47, 6.21, 21.8], [9.43, -0.79, 21.76], [8.0, 1.46, 21.8], [6.73, 3.8, 21.92], [8.09, 6.13, 21.79], [12.08, -0.73, 21.76], [10.71, 1.54, 21.76], [9.42, 3.81, 21.79], [9.93, 3.37, 18.46], [12.0, 1.18, 18.49], [2.04, 4.05, 18.47], [14.06, -0.97, 18.46], [4.16, 1.89, 18.52], [4.92, 4.77, 18.52], [-0.01, 6.21, 18.44], [6.21, -0.24, 18.47], [7.03, 2.67, 18.52], [7.85, 5.52, 18.47], [8.24, -2.38, 18.46], [9.1, 0.5, 18.49], [11.13, -1.67, 18.49], [8.7, 2.19, 19.66], [10.74, 0.0, 19.64], [11.54, 2.84, 19.67], [12.8, -2.11, 19.67], [2.91, 0.68, 19.66], [3.64, 3.53, 19.66], [9.51, 5.06, 19.66], [4.99, -1.45, 19.66], [5.87, 1.4, 19.66], [6.59, 4.39, 19.66], [1.61, 5.72, 19.66], [7.88, -0.72, 19.67], [4.5, 6.45, 19.66], [-4.04, 8.57, 1.41], [-0.03, 1.54, 1.41], [-1.39, 3.88, 1.44], [-2.7, 6.26, 1.43], [-1.33, 8.58, 1.44], [2.66, 1.56, 1.4], [1.3, 3.86, 1.43], [-0.01, 6.21, 1.47], [1.38, 8.52, 1.43], [5.39, 1.56, 1.4], [4.01, 3.87, 1.4], [2.71, 6.18, 1.44], [4.05, 8.52, 1.41], [8.06, 1.54, 1.4], [6.7, 3.9, 1.4], [5.38, 6.23, 1.4], [-2.7, 7.78, 3.6], [1.33, 0.79, 3.59], [-0.02, 3.1, 3.6], [-1.36, 5.44, 3.61], [0.0, 7.77, 3.61], [4.03, 0.8, 3.6], [2.68, 3.11, 3.6], [1.34, 5.42, 3.61], [2.7, 7.75, 3.6], [6.71, 0.78, 3.6], [5.37, 3.11, 3.6], [4.04, 5.43, 3.6], [5.38, 7.77, 3.59], [9.4, 0.78, 3.59], [8.04, 3.1, 3.6], [6.71, 5.44, 3.6], [-1.36, 7.0, 5.76], [2.68, 0.01, 5.79], [1.33, 2.31, 5.78], [-0.02, 4.64, 5.76], [1.36, 6.99, 5.76], [5.38, 0.02, 5.78], [4.03, 2.33, 5.8], [2.68, 4.64, 5.78], [4.03, 6.99, 5.79], [8.07, 0.02, 5.78], [6.71, 2.34, 5.79], [5.36, 4.66, 5.79], [6.69, 7.0, 5.78], [10.74, 0.01, 5.79], [9.39, 2.33, 5.79], [8.03, 4.67, 5.78], [-0.01, 6.21, 7.85], [4.05, -0.74, 7.94], [2.7, 1.55, 7.99], [1.31, 3.84, 7.94], [2.69, 6.18, 7.94], [6.76, -0.76, 7.94], [5.39, 1.57, 7.98], [4.02, 3.86, 7.98], [5.36, 6.2, 7.99], [9.41, -0.78, 8.0], [8.05, 1.58, 8.0], [6.69, 3.9, 7.98], [8.02, 6.26, 7.94], [12.09, -0.75, 8.0], [10.72, 1.56, 8.0], [9.36, 3.89, 7.94], [1.35, 5.36, 10.03], [0.05, 7.82, 10.03], [4.1, 0.78, 10.26], [2.63, 3.06, 10.26], [3.99, 5.38, 10.26], [2.75, 7.68, 10.26], [6.78, 0.77, 10.27], [5.37, 3.11, 10.3], [6.69, 5.51, 10.27], [5.4, 7.78, 10.3], [9.4, 0.75, 10.3], [8.02, 3.18, 10.26], [-1.43, 5.47, 10.03], [-2.66, 7.86, 10.27], [1.31, 0.81, 10.3], [-0.11, 3.09, 10.26], [7.4, 7.14, 12.4], [9.53, 4.96, 12.45], [4.89, -1.42, 12.45], [0.86, 2.85, 12.4], [1.69, 5.79, 12.45], [7.84, -0.67, 12.4], [2.86, 0.72, 12.4], [3.75, 3.6, 12.4], [4.56, 6.47, 12.4], [10.74, 0.0, 12.41], [5.75, 1.46, 12.4], [6.61, 4.26, 12.4], [8.69, 2.12, 12.39], [-1.67, 6.66, 13.57], [0.44, 4.54, 13.57], [1.21, 7.43, 13.57], [2.5, 2.39, 13.6], [3.32, 5.26, 13.6], [9.49, -1.17, 13.57], [4.53, 0.26, 13.6], [5.37, 3.11, 13.62], [6.18, 5.95, 13.6], [12.39, -0.5, 13.57], [7.42, 0.98, 13.6], [8.26, 3.8, 13.6], [10.35, 1.68, 13.57], [7.84, 5.48, 14.79], [9.93, 3.34, 14.78], [-0.01, 6.21, 14.81], [11.99, 1.19, 14.8], [2.07, 4.06, 14.78], [2.89, 6.94, 14.78], [3.28, -0.96, 14.78], [4.13, 1.91, 14.79], [4.94, 4.78, 14.79], [11.14, -1.67, 14.8], [6.19, -0.22, 14.79], [7.02, 2.64, 14.79], [9.09, 0.5, 14.8], [9.5, 5.01, 16.03], [11.58, 2.87, 16.03], [1.65, 5.73, 16.03], [2.89, 0.71, 16.04], [3.72, 3.58, 16.05], [4.53, 6.45, 16.04], [4.95, -1.42, 16.03], [5.78, 1.44, 16.05], [6.6, 4.3, 16.05], [12.8, -2.15, 16.03], [7.84, -0.7, 16.03], [8.68, 2.16, 16.04], [10.74, 0.0, 16.03], [8.27, 3.84, 17.29], [10.34, 1.68, 17.27], [0.42, 4.54, 17.28], [12.39, -0.49, 17.27], [2.48, 2.38, 17.29], [3.29, 5.25, 17.29], [9.08, 6.68, 17.28], [4.55, 0.23, 17.29], [5.37, 3.11, 17.32], [6.18, 5.98, 17.29], [6.6, -1.9, 17.28], [7.45, 0.97, 17.29], [9.49, -1.18, 17.27], [-0.01, 6.21, 11.14]], "top_of_the_easiest_route_A": [[-0.01, 6.21, 21.76], [3.95, -0.75, 21.79], [2.63, 1.65, 21.8], [1.39, 3.95, 21.79], [2.73, 6.26, 21.79], [6.63, -0.76, 21.79], [5.28, 1.58, 21.92], [4.09, 3.95, 21.92], [5.47, 6.21, 21.8], [9.43, -0.79, 21.76], [8.0, 1.46, 21.8], [6.73, 3.8, 21.92], [8.09, 6.13, 21.79], [12.08, -0.73, 21.76], [10.71, 1.54, 21.76], [9.42, 3.81, 21.79], [9.93, 3.37, 18.46], [12.0, 1.18, 18.49], [2.04, 4.05, 18.47], [14.06, -0.97, 18.46], [4.16, 1.89, 18.52], [4.92, 4.77, 18.52], [-0.01, 6.21, 18.44], [6.21, -0.24, 18.47], [7.03, 2.67, 18.52], [7.85, 5.52, 18.47], [8.24, -2.38, 18.46], [9.1, 0.5, 18.49], [11.13, -1.67, 18.49], [8.7, 2.19, 19.66], [10.74, 0.0, 19.64], [11.54, 2.84, 19.67], [12.8, -2.11, 19.67], [2.91, 0.68, 19.66], [3.64, 3.53, 19.66], [9.51, 5.06, 19.66], [4.99, -1.45, 19.66], [5.87, 1.4, 19.66], [6.59, 4.39, 19.66], [1.61, 5.72, 19.66], [7.88, -0.72, 19.67], [4.5, 6.45, 19.66], [-4.04, 8.56, 1.42], [-0.03, 1.54, 1.42], [-1.4, 3.88, 1.44], [-2.7, 6.25, 1.44], [-1.34, 8.56, 1.42], [2.66, 1.56, 1.39], [1.28, 3.87, 1.41], [-0.01, 6.21, 1.48], [1.38, 8.52, 1.44], [5.39, 1.55, 1.39], [4.01, 3.87, 1.39], [2.71, 6.18, 1.44], [4.05, 8.52, 1.42], [8.06, 1.53, 1.41], [6.7, 3.9, 1.39], [5.38, 6.23, 1.41], [-2.69, 7.77, 3.61], [1.34, 0.79, 3.6], [-0.03, 3.1, 3.61], [-1.36, 5.44, 3.62], [0.0, 7.76, 3.62], [4.04, 0.75, 3.53], [2.64, 3.14, 3.52], [1.33, 5.43, 3.61], [2.7, 7.76, 3.62], [6.72, 0.78, 3.61], [5.37, 3.11, 3.55], [4.04, 5.43, 3.61], [5.38, 7.77, 3.61], [9.4, 0.77, 3.61], [8.04, 3.1, 3.62], [6.71, 5.44, 3.61], [-1.35, 6.99, 5.79], [2.68, -0.02, 5.79], [1.31, 2.33, 5.78], [-0.02, 4.66, 5.78], [1.35, 6.99, 5.78], [5.39, -0.0, 5.79], [3.95, 2.3, 5.56], [2.67, 4.66, 5.78], [4.04, 6.99, 5.8], [8.08, 0.02, 5.8], [6.72, 2.33, 5.81], [5.37, 4.67, 5.8], [6.71, 6.99, 5.81], [10.76, 0.01, 5.8], [9.4, 2.34, 5.81], [8.04, 4.67, 5.8], [0.02, 6.22, 7.93], [4.08, -0.78, 7.98], [2.76, 1.58, 8.01], [1.32, 3.87, 7.97], [2.69, 6.24, 7.96], [6.83, -0.81, 7.97], [5.58, 1.4, 8.19], [3.97, 4.04, 8.16], [5.39, 6.24, 8.03], [9.46, -0.77, 8.02], [8.14, 1.57, 8.03], [6.72, 3.91, 8.01], [8.06, 6.24, 7.98], [12.14, -0.73, 8.02], [10.78, 1.57, 8.01], [9.38, 3.91, 7.98], [1.33, 5.4, 10.13], [0.13, 7.75, 10.14], [4.15, 0.76, 10.34], [2.66, 3.07, 10.33], [4.03, 5.41, 10.38], [2.79, 7.69, 10.27], [6.88, 0.76, 10.4], [5.41, 3.12, 10.37], [6.75, 5.51, 10.28], [5.46, 7.79, 10.33], [9.47, 0.76, 10.31], [8.07, 3.2, 10.27], [-1.32, 5.54, 10.15], [-2.6, 7.86, 10.27], [1.36, 0.81, 10.3], [-0.06, 3.13, 10.26], [7.41, 7.14, 12.41], [9.51, 4.92, 12.4], [4.87, -1.38, 12.39], [0.86, 2.86, 12.41], [1.72, 5.79, 12.4], [7.83, -0.68, 12.43], [2.85, 0.74, 12.42], [3.75, 3.6, 12.44], [4.57, 6.49, 12.44], [10.75, 0.01, 12.43], [5.75, 1.46, 12.45], [6.6, 4.26, 12.42], [8.68, 2.11, 12.4], [-1.67, 6.65, 13.54], [0.44, 4.55, 13.54], [1.2, 7.43, 13.55], [2.5, 2.4, 13.62], [3.32, 5.27, 13.61], [9.49, -1.16, 13.59], [4.52, 0.25, 13.61], [5.37, 3.11, 13.64], [6.18, 5.95, 13.61], [12.39, -0.49, 13.58], [7.43, 0.98, 13.62], [8.26, 3.8, 13.6], [10.35, 1.68, 13.58], [7.85, 5.48, 14.78], [9.93, 3.35, 14.78], [-0.01, 6.21, 14.74], [11.99, 1.19, 14.8], [2.07, 4.07, 14.79], [2.88, 6.94, 14.79], [3.29, -0.96, 14.78], [4.13, 1.91, 14.81], [4.95, 4.78, 14.81], [11.15, -1.67, 14.81], [6.19, -0.23, 14.79], [7.03, 2.64, 14.8], [9.09, 0.5, 14.8], [9.51, 5.02, 16.02], [11.58, 2.87, 16.03], [1.64, 5.74, 16.02], [2.89, 0.71, 16.05], [3.71, 3.58, 16.06], [4.53, 6.45, 16.05], [4.95, -1.43, 16.02], [5.78, 1.44, 16.06], [6.61, 4.3, 16.06], [12.8, -2.15, 16.03], [7.84, -0.7, 16.04], [8.68, 2.16, 16.04], [10.74, 0.01, 16.04], [8.27, 3.84, 17.29], [10.34, 1.68, 17.27], [0.42, 4.54, 17.28], [12.4, -0.49, 17.27], [2.48, 2.38, 17.29], [3.29, 5.25, 17.29], [9.09, 6.68, 17.27], [4.55, 0.24, 17.29], [5.37, 3.11, 17.32], [6.18, 5.98, 17.29], [6.6, -1.9, 17.28], [7.44, 0.97, 17.29], [9.49, -1.18, 17.27], [4.59, 2.58, 7.24]]}, "notes_on_the_results": {"doubts": ["For C on a site, at the interface: the host can rebuild around it into a structure that is 0.26 eV lower in r²SCAN, at the relaxations' settings. That was set aside, so its forms here are only metastable."]}, "run_times": ["search for forms and paths on the learned potential PET-MAD, 17 runs (108 to 188 atoms): 1 to 822 s each on 8 vCPUs (AMD EPYC, AMD EPYC 9755, Intel Xeon).", "search for forms and paths on the learned potential PET-MAD, 2 runs (187 to 188 atoms): 28 to 14,111 s each on 16 vCPUs (AMD EPYC, AMD EPYC 9755).", "r²SCAN relaxations of forms, paths and saddles in the DFT code, 23 runs (187 to 188 atoms): 233 to 1,147 s each on 16 vCPUs (AMD EPYC, Intel Xeon).", "force constants on the learned potential PET-MAD, from which DFT's optimiser starts (187 atoms): 114 s on 8 vCPUs (AMD EPYC 9755).", "r²SCAN relaxations of forms, paths and saddles in the DFT code (187 atoms): 17 s on one H100.", "r²SCAN single point, with a search for lower electronic states, in the DFT code, 15 runs (108 to 188 atoms): 38 to 146 s each on one H100.", "PBEsol stresses of the perfect crystal, for its lattice, in the DFT code (1 atoms): 6 s on 16 vCPUs (AMD EPYC).", "PBEsol single point, with a search for lower electronic states, in the DFT code, 8 runs (109 to 188 atoms): 23 to 97 s each on one H100.", "RPBE stresses of the perfect crystal, for its lattice, in the DFT code (1 atoms): 5 s on 16 vCPUs (AMD EPYC).", "RPBE single point, with a search for lower electronic states, in the DFT code, 9 runs (109 to 188 atoms): 25 to 83 s each on one H100.", "r²SCAN single point, with a search for lower electronic states, in the DFT code (187 atoms): 116 s on one H200.", "PBEsol single point, with a search for lower electronic states, in the DFT code, 2 runs (108 to 187 atoms): 21 to 75 s each on one H200.", "r²SCAN relaxations of forms, paths and saddles in the DFT code, 4 runs (108 to 109 atoms): 389 to 944 s each on 8 vCPUs (Intel Xeon).", "r²SCAN single point, with a search for lower electronic states, in the DFT code, 4 runs (108 to 109 atoms): 309 to 710 s each on 16 vCPUs (Intel Xeon).", "PBEsol single point, with a search for lower electronic states, in the DFT code (108 atoms): 155 s on 16 vCPUs (AMD EPYC 9R45).", "RPBE single point, with a search for lower electronic states, in the DFT code (108 atoms): 311 s on 16 vCPUs (AMD EPYC).", "RPBE single point, with a search for lower electronic states, in the DFT code (108 atoms): 22 s on one H200."]}